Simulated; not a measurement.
{"series": "OH replaced by F, on AlN(0001), with OH on three in four of the top Al atoms and H₂O on the rest", "what_changes": "the coverage", "about": "These values are gathered from the members' own records, and the series may have further members that aren't given here. A pair of members is compared in the methods that have both. The methods disagree on it if two put it in opposite orders, each by more than any stated margin, and it's otherwise too close to tell if one is within that margin. Signs are counted likewise. A percentage is null where the mean size is within the margin. Agreement between methods doesn't show that they're right.", "quantities": [{"quantity": "the mean energy of OH(surface) + HF(g) → F(surface) + H₂O(g), in eV"}, {"quantity": "the rise of the vacuum level over the slab's inside, in eV", "methods_and_checks": ["r²SCAN+rVV10, on the lowest structures that a search on learned potentials and DFT's relaxations found. A mean or a change counts from the starting surface. RPBE, rev-vdW-DF2 and HSE06 are single points on the r²SCAN+rVV10 structures and lattice, and of those only rev-vdW-DF2 has dispersion. The cell keeps the untreated lattice, so a modified layer can be strained. Energies have no zero-point, thermal or spin–orbit terms, and none is a barrier. These values haven't been checked against measurements. A rebuilt layer's shift of levels depends on the structure that its search ended in, which all the methods share. In 76 such layers a second search moved it by a mean 22% (0.24 eV) in r²SCAN+rVV10, and by up to 2 eV, with a change of sign. It moved 78 plain overlayers' shifts by a mean 4%, and seven of those by 0.05 to 0.5 eV."], "members": [{"member": "1.0 per nm², or 1/12 for each (1×1) cell of the unreconstructed face", "note": "Its own record lists a doubt.", "rev-vdW-DF2": 0.65, "HSE06": 0.7}, {"member": "3.0 per nm², or 1/4 for each (1×1) cell of the unreconstructed face", "note": "Its own record lists a doubt.", "RPBE": 1.43, "rev-vdW-DF2": 1.41, "HSE06": 1.49}, {"member": "6.0 per nm², or 1/2 for each (1×1) cell of the unreconstructed face", "note": "Its own record lists a doubt.", "RPBE": 1.94, "rev-vdW-DF2": 1.94, "HSE06": 2.04}, {"member": "9.0 per nm², or 3/4 for each (1×1) cell of the unreconstructed face", "note": "Its own record lists a doubt.", "RPBE": 2.42, "rev-vdW-DF2": 2.41, "HSE06": 2.57}]}, {"quantity": "the energy to take off AlF₃(g), in eV", "methods_and_checks": ["r²SCAN+rVV10. Each value is one local removal from the lowest structure that a search found, with ligands from within 5 Å. What stays behind was only relaxed, so a value is an upper bound, and can jump by several eV between members with the atom that was within reach and how well its hole heals. All the methods share those structures, so their agreement doesn't make such a jump a trend in etching. None has been checked against a measurement. RPBE, rev-vdW-DF2 and HSE06 are single points on the r²SCAN+rVV10 structures and lattice, and of those only rev-vdW-DF2 has dispersion. The cell keeps the untreated lattice, so a modified layer can be strained. Energies have no zero-point, thermal or spin–orbit terms, and none is a barrier."], "members": [{"member": "3.0 per nm², or 1/4 for each (1×1) cell of the unreconstructed face", "note": "Bonds cut: 4 Al–O and 3 Al–F. It had none of its 3 ligands, and took 3 from other atoms. Its own record lists a doubt.", "RPBE": 5.06, "rev-vdW-DF2": 6.07, "HSE06": 6.1}, {"member": "6.0 per nm², or 1/2 for each (1×1) cell of the unreconstructed face", "note": "Bonds cut: 3 Al–O and 2 Al–F. It had 1 of its 3 ligands, and took 2 from other atoms. With the rest in its lowest known form it would be 5.68 eV in r²SCAN+rVV10. Its own record lists a doubt.", "RPBE": 6.03, "rev-vdW-DF2": 6.83, "HSE06": 6.91}, {"member": "9.0 per nm², or 3/4 for each (1×1) cell of the unreconstructed face", "note": "Bonds cut: 3 Al–O and 2 Al–F. It had 1 of its 3 ligands, and took 2 from other atoms. Its own record lists a doubt.", "RPBE": 3.9, "rev-vdW-DF2": 4.78, "HSE06": 4.79}]}]}